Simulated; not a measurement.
{"property": "migration barrier, by several methods", "host": "InP", "host_structure": "zinc-blende", "defect": "interstitial Co", "charge": 1, "unpaired_electrons": 2, "definition": "The highest point of the lowest path that was found on which the guest can travel without end in at least one direction, counted from the defect's lowest form (a form is a relaxed local minimum), at a fixed charge and spin. As for diffusion in equilibrium, the path needn't pass through that form, though a guest that starts there has to get out of it first. The guest may take a host atom's site while that atom stays beside it (within 3.3 Å for the lowest form, unless the path has a lower one, and about 4.7 Å on the way, or 0.3 Å more in the larger cell). It leaves out the energy to form the defect, and any trapping at others. That path is r²SCAN's, for travel in all three dimensions. A rough first look in r²SCAN tried the charges +3, +2, +1 and 0, and set aside +3, for which it had no lowest form that held its carriers. This one was taken as the lowest of the rest over part of the gap. It needn't be the stable one at a given Fermi level.", "in_every_method": "The structures are r²SCAN's, in fixed supercells on the host's r²SCAN lattice, and the other methods' values are at those. A method shares the doubts of those that it builds on. There is no zero-point, thermal or spin–orbit term, and the two functionals have no added dispersion term. The number of unpaired electrons is held. A charged cell has a uniform background, and no correction, which would nearly cancel in a barrier.", "check_against_measurements": "The measured barriers were of guests and vacancies, mostly in silicon, all under 2.1 eV, and none of a halogen. RPA+ and CCSD(T) came no nearer than r²SCAN. The search can miss a lower form or path, which no later method would mend, and a measured barrier can include trapping or be along a harder direction.", "methods": [{"method": "r²SCAN", "program": "dft", "how": "Plane-wave PAW DFT, on the host's r²SCAN lattice, with the supercell fixed and all atoms free. Forms were relaxed from many starts and joined by climbing-image elastic bands, in r²SCAN at 420 eV, in 64 sites with 2×2×2 k-points. The search then went on from its low forms and hops in 216 sites with one mean-value k-point. In all it took 78 relaxations and 37 bands in r²SCAN. r²SCAN's barrier is from single points on the deciding structures, at 520 eV with 2×2×2 k-points. Those runs were made earlier, and aren't among the times below.", "known_error": "It missed 20 measured barriers in covalent semiconductors by 0.11 eV on average (at worst 0.75 too low).", "doubts": ["Some of these results are doubtful; see the notes after them."], "barrier_eV": 0.51, "notes_on_the_results": {"doubts": ["The search reached its limit of time before it had tried every likely hop, so a lower path is likelier than usual."]}}, {"method": "HSE06", "program": "dft", "how": "r²SCAN's value, plus the change from r²SCAN to HSE06 in self-consistent single points, in 64 sites at 520 eV with 2×2×2 k-points.", "known_error": "It missed 20 measured barriers in covalent semiconductors by 0.14 eV on average (at worst 0.76 too low).", "barrier_eV": 0.49}, {"method": "RPA+ on r²SCAN's orbitals", "program": "dft", "how": "r²SCAN's value, plus the change from r²SCAN to exact exchange with random-phase correlation and a local short-range correction, evaluated once on r²SCAN's orbitals. That is for the whole cell of 64 sites at 500 eV, without the cores' correlation, at the one k-point (½, ½, 0).", "known_error": "It missed 19 measured barriers in covalent semiconductors by 0.11 eV on average (at worst 0.78 too low). Another k-point moved its change by up to 0.24 eV in a test with a small gap, and by 0.03 or less in four others.", "barrier_eV": 0.45, "each_run_with_its_scf": ["24.6 minutes on 32 vCPUs, with 26 GiB", "28.0 minutes on 32 vCPUs, with 26 GiB"]}, {"method": "RPA+ on HSE06's orbitals", "program": "dft", "how": "HSE06's value, plus the change from HSE06 to exact exchange with random-phase correlation and a local short-range correction, evaluated once on HSE06's orbitals. That is for the whole cell of 64 sites at 500 eV, without the cores' correlation, at the one k-point (½, ½, 0).", "known_error": "It missed 20 measured barriers in covalent semiconductors by 0.11 eV on average (at worst 0.77 too low). Other k-points moved its change by up to 0.05 eV in five hops in Si and Ge.", "barrier_eV": 0.46, "each_run_with_its_scf": ["38.6 minutes on 32 vCPUs, with 39 GiB", "42.0 minutes on 32 vCPUs, with 40 GiB"]}, {"method": "CCSD(T) embedded in RPA+", "program": "dft", "how": "The value in RPA+ on HSE06's orbitals, plus the change when coupled cluster with singles, doubles and perturbative triples replaces it for a region around the defect, in the same cell and at the same k-point. It keeps about 8 to 11 virtual natural orbitals for each occupied one, with an MP2 correction for more. The rest of the crystal stays in RPA+.", "known_error": "It missed 20 measured barriers in covalent semiconductors by 0.11 eV on average (at worst 0.73 too low). A larger region or more virtual orbitals moved it by up to 0.03 eV in five simple closed-shell hops.", "why_null": "It wasn't run, since a region of whole shells, with all the nearest neighbours of the atoms that change, would have over about 33 occupied orbitals, the limit that was set for these machines' memory.", "barrier_eV": null}], "structures": {"about": "r²SCAN's places in the smaller cell, in Å, of the atoms near the change, at the minimum and then at the saddle, where like atoms are paired by nearness. The saddle needn't lie beside the minimum, so the arrows needn't show a single hop, and an atom's periodic image may be nearer to the guest than the place that is shown.", "unit_cell_ang": [[5.907, 0.0, 0.0], [0.0, 5.907, 0.0], [0.0, 0.0, 5.907]], "supercell_ang": [[0.0, 0.0, 11.814], [11.814, 0.0, 0.0], [0.0, 11.814, 0.0]], "atoms": ["Co 0.00 0.00 0.00 → 0.70 0.60 -0.59", "P 1.06 -1.83 -1.07 → 1.06 -1.78 -1.10", "P 1.06 1.07 1.84 → 1.06 1.11 1.78", "P -1.87 1.07 -1.07 → -1.75 1.09 -1.08", "In 2.71 -0.37 0.38 → 2.77 -0.48 0.48", "In -0.40 -0.36 -2.71 → -0.47 -0.47 -2.79", "In -0.40 2.71 0.37 → -0.47 2.79 0.48", "P -1.88 -1.85 1.86 → -1.88 -1.85 1.86", "In 2.56 2.58 -2.58 → 2.50 2.55 -2.54"]}, "run_times": ["r²SCAN single point, in the DFT code, 2 runs (65 atoms): 109 to 122 s each on 16 vCPUs (AMD EPYC).", "HSE06 single point, in the DFT code, 2 runs (65 atoms): 652 to 1,009 s each on 16 vCPUs (AMD EPYC).", "HSE06 single point, in the DFT code (65 atoms): 547 s on 60 vCPUs (Intel Xeon).", "RPA+ single point on r²SCAN's orbitals, in the DFT code, 2 runs (65 atoms): 1,473 to 1,681 s each on 32 vCPUs (AMD EPYC).", "RPA+ single point on HSE06's orbitals, in the DFT code, 2 runs (65 atoms): 2,318 to 2,522 s each on 32 vCPUs (AMD EPYC)."]}